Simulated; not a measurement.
{"reaction": "MoCp(CO)(NO) + SiH4 → MoH(SiH3)Cp(CO)(NO)", "what": "Oxidative addition in the gas: the metal inserts into the Si–H bond of SiH4.", "abbreviations": {"Cp": "cyclopentadienyl, C5H5"}, "about": "One reaction of two uncharged molecules in the gas. The first is a precursor for atomic layer or chemical vapour deposition, a fragment of one or the product of its earlier exchanges, and the other a co-reactant, etchant, by-product or radical that it may meet. Such reactions run where doses overlap, and are only analogues of those on a surface. The reaction was listed by rule, so the same pair may react faster in another way, and its molecules may never have been made. Each is taken as a monomer, though some, such as BH3 and many of Al's, dimerise. Formulas show which atoms are joined, and no multiple bonds.", "method": {"program": "PySCF 2.15.1, in Gaussian basis sets with density fitting. Elements beyond Kr have scalar-relativistic core potentials, and lighter ones no relativity.", "search": "The learned potential OrbMol-v2 searched each molecule's shapes, conformers and spins. It sought the path from random guesses with the bonds half made, and by drawing the free molecules together, and followed each saddle down on both sides. Isomers of one complex are taken to interconvert freely.", "structures": "The lowest few forms of each molecule and the lowest path's saddles were relaxed in ωB97X-D3(BJ), in def2-TZVP with def2-SVP on C and H. So were that path's intermediates, and the reactants' complex and the deepest one where the potential binds them by over 34 kJ/mol, in one whole spin. That functional also gave the harmonic vibrations (by finite differences), the dipoles, the Mayer bond orders and the Hirshfeld charges, whose free atoms are spherical, spin-restricted Hartree–Fock ones. A structure that is marked as repeated is ωB97X-V's instead, as are its vibrations.", "energies": "Single points on those structures in def2-TZVPD, with no counterpoise correction. ωB97M-V is the main method, and each molecule has the spin that is lowest in it. Open shells are unrestricted, and so is a singlet saddle, pair's complex or molecule with a partly filled d shell, where ωB97X-D3(BJ) finds that lower. Those states were tested for stability only in that functional, from which the others start. The d⁰ molecules of Cr, Ru and Os were tested too, unless a doubt says otherwise, but are taken as open shells only where all four functionals prefer that by 8 kJ/mol or more, since exact exchange favours it. Other singlet molecules are restricted and untested. r²SCAN has no exact exchange, and usually puts barriers too low. Spin–orbit coupling is left out, but for the levels of free O, OH and halogen atoms, which are from separate first-order PBE0 runs in our DFT code.", "thermal_terms": "Ideal gases at 1 bar, of rigid rotors with unscaled harmonic vibrations, each in one conformer. The entropy of modes under about 100 cm⁻¹ is damped by Grimme's formula. All the methods share these terms.", "rates": "Transition-state theory from the free reactants over each saddle, with Eckart's tunnelling. That is in series with their meeting, as hard spheres 5 Å across, and with the products' parting, by detailed balance with such a meeting (or for a single product, with its falling apart at kT/h). They're forward rates, in the limit of high pressure, with any complex in a steady state. An error of 10 kJ/mol changes one eightfold at 300 °C. The shared entropies' error can be tenfold too, and isn't in the spread."}, "known_errors": ["Against measurements on small molecules, ωB97M-V missed three of our five marks. Its reaction enthalpies are off by 7 kJ/mol on average (8%) in 27 cases with no transition metal, which passed, and by 20 (24%) in 14 with one, which missed. Its 16 rates of abstraction are off threefold on average, which passed. Its 12 other rates are off twentyfold, and their changes between like cases by 106%, which missed. The worst are its only two of transition metals: Ti(NMe2)4 with NH3 is ten million times too slow, for no known reason, and Fe(CO)4 with H2, which changes spin, 20,000 times too fast. Its 20 activation energies are off by 7 kJ/mol (42%), which missed. In that order CCSD(T), which lacks that Ti case, is off by 6%, 16%, elevenfold, eightfold and 21%. Four more cases have no calculated rate. Nearly all the rates are of silanes and germanes, and none is of Mo, W, Ru, Rh or Ir, nor of an exchange between centres, a silylation, an addition to an oxo or a transfer of O.", "In 47 random cases with a rate, most of them small, a separate search from other random starts gave one over ten times higher in 1 (2%), by 300,000 times, and over ten times lower in 2.", "DFT refines only the potential's lowest saddle for a stage, unless that fails. "], "molecules": {"MoCp(CO)(NO)": {"repeated": "So it was repeated in ωB97X-V, which gave any structure and vibrations here. ", "spin": "singlet", "other_spins_over_it_kJ_mol": {"triplet": {"ωB97M-V": 16.7, "PW6B95-D3(BJ)": 25.8, "PBE0-D3(BJ)": 17.0, "r²SCAN-D4": 19.1}}, "charges_e": ["Mo +0.43"], "dipole_D": 4.11, "symmetry_number": 1}, "SiH4": {"spin": "singlet", "reacting_bonds": ["Si–H 1.48 Å, order 0.96"], "charges_e": ["Si +0.29"], "dipole_D": 0.0, "symmetry_number": 12}, "MoH(SiH3)Cp(CO)(NO)": {"spin": "singlet", "reacting_bonds": ["Mo–Si 2.49 Å, order 0.77", "Mo–H 1.73 Å, order 0.61"], "charges_e": ["Mo +0.34"], "dipole_D": 4.01, "symmetry_number": 1}}, "the_parted_bond_in_the_product": "Si–H 1.90 Å, order 0.29", "reaction_enthalpy_at_298_K_kJ_mol": {"ωB97M-V": -146.8, "PW6B95-D3(BJ)": -143.4, "PBE0-D3(BJ)": -156.1, "r²SCAN-D4": -151.4, "range": "12.7 kJ/mol, 8% of their mean size", "signs": "agree"}, "of_which_zero_point_kJ_mol": 8.7, "reaction_entropy_at_298_K_J_mol_K": -151.7, "ωB97M-V_reaction_free_energy_at_1_bar_kJ_mol": {"100 °C": -89.9, "200 °C": -74.5, "300 °C": -59.3, "400 °C": -44.3}, "paths": [{"whole_spin": "singlet", "tries": 72, "path": "The lowest found. A lower one may exist.", "stages": [{"no_barrier": "On the potential the free reactants can fall together into the product with no barrier. ωB97X-D3(BJ) single points at 25 places on that approach, from +6 to -160 kJ/mol over those molecules in their lowest spins, show none over 4 kJ/mol, though one between two of them wouldn't show, and that functional and basis tend to bind more than ωB97M-V does."}]}], "rates": {"no_saddle": "The methods enter only by the reaction's free energy, so their agreement says nothing of the rate's error.", "°C": [100, 200, 300, 400], "log10_rate_constant_cm3_per_molecule_and_s": {"hard spheres": [-9.4, -9.3, -9.3, -9.3]}, "ωB97M-V_log10_chance_per_collision": [0.0, 0.0, 0.0, 0.0], "ωB97M-V_limited_at_300_°C_by": "the reactants' meeting, so this is only a ceiling, and the need to line up can make the real rate far lower"}, "doubts": ["A single product has to lose its energy in collisions, so at a reactor's low pressure the rate can be far lower, or the product may fall apart in another way."], "notes_on_the_results": {"doubts": ["In the product the parted bond is only 0.42 Å longer than it was, so some of it remains, as a bridge or as in a σ complex."]}, "run_times": ["search over shapes, conformers and spins, with the learned potential OrbMol-v2, 3 runs (5 to 20 atoms): 13 to 213 s each on 4 vCPUs (AMD EPYC, Intel Xeon).", "ωB97X-D3(BJ) relaxations and vibrations, and single points in four functionals, in PySCF (15 atoms): 5,274 s on 8 vCPUs (AMD EPYC).", "ωB97X-D3(BJ) relaxations and vibrations, and single points in four functionals, in PySCF (5 atoms): 24 s on 4 vCPUs (AMD EPYC).", "ωB97X-D3(BJ) relaxations and vibrations, and single points in four functionals, in PySCF (20 atoms): 6,203 s on 16 vCPUs (AMD EPYC).", "search for a reaction's path, with the learned potential OrbMol-v2 (20 atoms): 581 s on 16 vCPUs (AMD EPYC).", "ωB97X-D3(BJ) single points along a path, in PySCF (20 atoms): 1,033 s on 16 vCPUs (AMD EPYC).", "ωB97X-V relaxations and vibrations, and single points in four functionals, in PySCF (15 atoms): 2,384 s on 32 vCPUs (AMD EPYC)."]}